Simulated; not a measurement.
{"material": "R-3m PtTe(0001) on R-3m YOF(0001)", "family": "metals on semiconductors and insulators", "design": {"substrate": "YOF", "film": "PtTe", "fit": 1}, "method": "One abrupt interface between two stoichiometric slabs in vacuum, at 0 K, with the film strained to the substrate. Indices are on the axes of each space group's standard setting. Each crystal was relaxed beforehand in r²SCAN+rVV10 in VASP. The learned potential PET-MAD ranked its faces and endings, and with D3 chose the arrangement, and but for magnetic metals and some other magnets set the film's thinning and inner displacements and each slab's far face, which DFT holds as they are. r²SCAN+rVV10 in our DFT code (PAW, 480 eV, dipole correction) relaxed up to 6 Å on each side of the interface, and the same atoms of each slab alone, for up to three pairs of endings. The values are those of the pair with the highest work of separation less the cost of its two cuts, which is the potential's less what the bare slabs gain in DFT. Band edges are those of the unstrained bulk crystals in HSE06, plus any spin–orbit shift from r²SCAN in VASP, lined up by the atoms' potentials in each slab's middle, and followed to the interface along any field there.", "check_against_measurements": {"summary": "The barriers were compared with published measurements on 249 pairs, whatever face was measured and with a pair's two barriers related by its measured gap, and were 0.45 eV off for electrons and 0.53 for holes (root mean square), with the largest misses on wide gaps. Their differences between two substrates under one metal beat predicting none, though for electrons only narrowly without the gaps of over 5 eV, but those between two metals on one substrate didn't: they were 0.44 eV off against 0.38, though 70% of those measured at 0.2 eV or more had the right sign. The works were compared with those of 62 pairs, mostly from liquid drops on ceramics or glass and then raised by 28% (the median by which the solid metals' calculated surface energies exceed their liquids' measured surface tensions), and were 0.76 J/m² too high on average, most of all on nitrides, SiC and diamond, and their differences were worse than predicting none (1.04 against 0.54 J/m²). The dipole is unchecked. Where two metals' barriers were calculated to differ by 0.65 eV or more, the measured difference was typically a third of that, so a ranking of metals is the calculation's, and may not hold in real contacts. The 25 electron barriers that were calculated at 0.6 eV or less, with 1.5 eV or more for holes, were 0.5 eV too low on average. About a fifth of the library was added after this comparison: most of its magnets, ordered alloys and semimetals, every crystal of over 24 atoms, and those with Pr, Nd or a noble gas. Eleven electron barriers with those metals, seven of them Cr's, were then 0.77 eV off, or 0.43 without Cr on BN, which was 2.2 eV too low. Three more were stopped unfinished.", "properties": {"electron barrier": {"bar": "missed, with an error in a change of substrate of 0.63 eV, against a bar of 0.40 and 1.31 for predicting no change", "least_change_taken_as_resolved": "0.65 eV"}, "hole barrier": {"bar": "missed, with an error in a change of substrate of 0.80 eV, against a bar of 0.40 and 1.71 for predicting no change", "least_change_taken_as_resolved": "0.8 eV"}}, "failed": {"a barrier's change between two metals on one substrate": "an error of 0.44 eV, against a bar of 0.40 and 0.38 for predicting no change", "work of separation": "an error in a change of 1.04 J/m², against a bar of 0.45 and 0.54 for predicting no change"}}, "known_limit": "Against measurements of liquid metals on crystals with a gap, this method's works of separation did worse than predicting no change. They are those of ideal, clean faces, and can be many times the measured ones, above all on diamond, SiC and nitrides. Our DFT code often warns that a k-mesh, which is shifted off Γ, lacks the crystal's symmetry. For 107 bulk crystals with that warning, the HSE06 gaps were within 0.1 eV of VASP's. Its effect on the slabs is untested.", "warnings": ["Nothing tests how far the two crystals would react in time, or whether this interface could be grown. Other faces, endings or oxygen contents can give very different values."], "substrate": {"formula": "YOF", "space_group": "R-3m", "lattice_lengths_A": [3.786, 3.786, 18.832], "face": "(0001)", "cells_in_the_ending": 1, "outer_planes_before_relaxing": "F, Y at 1.0 Å, O at 1.6 Å", "on_the_relaxed_bare_face": "each element's outermost atom lies at a depth of 0.0 Å for F, 1.1 Å for Y and 1.6 Å for O", "hse06_gap_eV": 6.66, "r2scan_rvv10_gap_without_spin_orbit_coupling_eV": 5.47, "spin_orbit_coupling_included": true, "bare_ionisation_energy_eV": 7.53, "bare_electron_affinity_eV": 0.87}, "film": {"formula": "PtTe", "space_group": "R-3m", "lattice_lengths_A": [3.96, 3.96, 20.328], "face": "(0001)", "cells_in_the_ending": 1, "outer_planes_before_relaxing": "Te, Pt at 1.2 Å, Pt at 2.7 Å", "on_the_relaxed_bare_face": "each element's outermost atom lies at a depth of 0.0 Å for Te and 1.4 Å for Pt", "note": "The lattice lengths are the unstrained crystal's, and the bare levels the strained film's.", "bare_work_function_eV": 4.63}, "fit": "1 cell of PtTe(0001) on 1 of YOF(0001), with [2-1-10] along [1-210], in 12.4 Å² and 26 atoms; the film is strained by −4.4% and −4.4% in the plane and +6.5% along its normal", "values": {"electron_barrier_eV": 3.96, "hole_barrier_eV": 2.7, "work_of_separation_J_per_m2": 0.41, "shortest_distance_across_A": 3.4, "interface_dipole_eV": -0.21}, "standard_errors": {}, "definitions": {"electron_barrier_eV": "The substrate's conduction edge less the Fermi level.", "hole_barrier_eV": "The Fermi level less the substrate's valence edge.", "work_of_separation_J_per_m2": "The energy to part the interface into two relaxed slabs, with the film still strained.", "shortest_distance_across_A": "The shortest distance between an atom of the substrate and one of the film.", "interface_dipole_eV": "How far joining raises the film's levels against the substrate's, from where a common vacuum level puts them."}, "search": ["the learned potential PET-MAD, with D3's dispersion, relaxed 32 placings, and has a work of separation of 0.51 J/m² for this one", "YOF ends, before relaxing and in one cell of its face, in F, Y at 1.0 Å, O at 1.6 Å", "PtTe ends, before relaxing and in one cell of its face, in Te, Pt at 1.2 Å, Pt at 2.7 Å"], "other_endings": [], "bonding": "shortest distance across 3.40 Å (Te–F, the film's atom first); contacts within 1.17 times their covalent radii and 0.7 Å of both atoms' shortest: Te–Y 8.1 per nm² at 3.66 Å", "structure": {"cell_A": [[3.786, 0.0, 0.0], [-1.893, 3.279, 0.0], [0.0, 0.0, 44.8]], "symbols": "F Y O O Y F F Y O O Y F F Y O O Y F Te Pt Pt Te Te Pt Pt Te", "substrate_atoms": 18, "positions_from_the_learned_potential_A": [[1.9, 1.1, 6.64], [0.0, 2.19, 7.7], [0.0, 0.0, 8.27], [0.0, 2.19, 9.96], [3.79, 0.0, 10.52], [1.89, 1.09, 11.58], [1.89, 3.28, 12.94], [1.89, 1.09, 13.98], [0.0, 2.19, 14.54], [1.89, 1.09, 16.26], [0.0, 2.19, 16.81], [0.0, 0.0, 17.86], [0.0, 2.19, 19.26], [0.0, 0.0, 20.29], [1.89, 1.1, 20.86], [0.0, 0.0, 22.55], [1.89, 1.1, 23.1], [-0.0, 2.19, 24.18], [0.0, 0.03, 38.16], [1.9, 1.13, 36.77], [0.0, 2.22, 35.22], [0.0, 0.04, 33.83], [1.89, 1.12, 31.04], [-0.0, 2.21, 29.65], [-0.0, 0.03, 28.1], [1.89, 1.12, 26.74]], "relaxed_positions_A": [[1.9, 1.1, 6.64], [0.0, 2.19, 7.7], [0.0, 0.0, 8.27], [0.0, 2.19, 9.96], [3.79, 0.0, 10.52], [1.89, 1.09, 11.58], [1.89, 3.28, 12.94], [1.89, 1.09, 13.98], [0.0, 2.19, 14.54], [1.89, 1.09, 16.26], [0.0, 2.19, 16.81], [0.0, 0.0, 17.86], [-0.0, 2.19, 19.22], [-0.0, 0.0, 20.27], [1.89, 1.1, 20.83], [-0.0, 0.0, 22.52], [1.89, 1.1, 23.08], [-0.0, 2.19, 24.13], [0.03, -0.0, 38.24], [1.93, 1.09, 36.85], [0.03, 2.19, 35.3], [0.03, 0.0, 33.91], [1.88, 1.11, 31.04], [-0.0, 2.2, 29.67], [-0.0, 0.02, 28.09], [1.89, 1.11, 26.74]], "largest_force_eV_per_A": 0.004}, "run_times": ["structure search with the learned potential PET-MAD and D3 (26 atoms): 117 s on 16 vCPUs (AMD EPYC).", "r²SCAN+rVV10 potentials and edges of a bulk crystal in our DFT code (6 atoms): 11 s on 16 vCPUs (AMD EPYC).", "HSE06 band edges of a bulk crystal in our DFT code (6 atoms): 9 s on 16 vCPUs (AMD EPYC).", "r²SCAN+rVV10 relaxation of a slab in our DFT code, 3 runs (8 to 26 atoms): 18 to 72 s each on 16 vCPUs (AMD EPYC).", "r²SCAN+rVV10 single point of a slab in our DFT code, 3 runs (8 to 26 atoms): 13 to 43 s each on 16 vCPUs (AMD EPYC, Intel Xeon)."]}